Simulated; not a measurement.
{"property": "how strain changes a point defect's energies", "host": "β-Ga2O3", "formula": "Ga2O3", "defect": "vanadium on a site of Ga", "symbol": "V_Ga", "method": "Plane-wave PAW DFT in our DFT code, in a supercell of 170 sites with one k-point away from Γ, Gaussian smearing of 0.01 eV and no symmetry, at 0 K and without vibrations, dispersion or spin–orbit coupling. Each charge starts from its own lowest site, structure and spin, which a search of many sites, rebonded shapes and random moves had found in r²SCAN and HSE06, without strain. HSE06 relaxed the atoms to 0.005 eV/Å without strain, and to 0.01 at each strain of the series. DD-r²SCAN and r²SCAN each moved the atoms again, without strain. Each method has its own lattice and elastic constants, and its cutoff's middle is 510 eV in HSE06, 570 eV in DD-r²SCAN and 570 eV in r²SCAN. DD-r²SCAN is a dielectric-dependent global hybrid on r²SCAN, whose 26.5% of exact exchange is the inverse of r²SCAN's optical permittivity. G₀W₀ gives only the slope of the host's gap, on r²SCAN's orbitals and lattice and among 4×2×2 k-points, and warned that its gap or screening isn't converged. Each relaxed cell was searched for lower electronic states, with an open shell's net spin held. A strained one starts from the unstrained structure and magnetic order, so another form may come lower under strain. Dipoles come from the stress less the perfect supercell's, averaged over the defect's own symmetry. Charged formation energies have Kumagai and Oba's correction, with r²SCAN's static permittivity and its slope in the strain. Their dipoles take the band edge's own slope, in place of the program's estimated offset.", "known_error": "Against measurements, and as a share of their mean size, HSE06 missed the volumes of 12 dopants in Si, Ge, GaAs and diamond by 20% on average, the pressure shifts of 16 levels in Si, Ge, GaAs and InP by 19%, and the traceless dipoles of 6 defects in Si and diamond by 26%, with every clear sign right. Most of those levels' shifts are largely the band's own. No other host was checked, and so no oxide or nitride.", "definitions": "Strain and stress are positive in tension. The conventional cell's a lies along x and its b in the plane of x and y, and tensors are listed as xx, yy, zz, yz, xz and xy. The elastic dipole is minus the formation energy's slope in the strain, with the atoms' chemical potentials fixed. The relaxation volume is that energy's slope in the pressure, where 1 Å³ is 6.24 meV/GPa. It's the crystal's change of volume at a fixed number of sites. An atom's listed neighbours are only its nearest, and may leave out bonds that are over about a tenth longer. A charged defect's values depend on where its electrons go, and have the Fermi level tied to the valence band's top unless they name the conduction band. Where a strain splits either edge, dipoles and slopes take its mean, while the series takes the highest valence state and the lowest conduction one. Under biaxial strain the crystal is a film on the named plane with a free face, and under uniaxial stress a bar along the named direction with free sides, both by linear elasticity. The values hold only for the printed form and its copies under the host's symmetry. Any form on an unlike site or along an unlike bond wasn't strained, though it can lie close in energy and have slopes of the other sign.", "notes": ["All the methods share a supercell and k-point that needn't have the host's symmetry. Where an unpaired electron has nearly equal orbitals to choose from, that can pick one or turn the dipole."], "host_crystal": {"space_group": "C2/m", "a_b_c_Å": {"HSE06": [12.279, 3.042, 5.808], "DD-r²SCAN": [12.163, 3.017, 5.77], "r²SCAN": [12.256, 3.04, 5.809]}, "β_in_HSE06_degrees": 103.8, "volume_per_atom_Å3": {"HSE06": 10.53, "DD-r²SCAN": 10.28, "r²SCAN": 10.51}, "bulk_modulus_GPa": {"HSE06": 181, "DD-r²SCAN": 197, "r²SCAN": 181}, "elastic_constants_in_HSE06_GPa": {"C11": 246, "C12": 127, "C13": 135, "C15": -19, "C22": 357, "C23": 81, "C25": 14, "C33": 358, "C35": 8, "C44": 52, "C46": 18, "C55": 76, "C66": 99}, "band_gap_eV": {"HSE06": 4.19, "DD-r²SCAN": 5.74, "r²SCAN": 3.02}, "gap_under_pressure_meV_per_GPa": {"HSE06": 46.3, "DD-r²SCAN": 44.7, "r²SCAN": 45.0, "G₀W₀": 53.8}, "dipole_to_add_per_unit_charge_for_the_conduction_band_in_HSE06_eV": [8.4, 7.8, 9.0, 0.0, -0.6, 0.0]}, "states": [{"charge": 2, "net_spin_μB": 0, "structure_in_HSE06": {"point_group_within_0.1_Å": "m", "in_words": "One V has 4 O at 1.69 to 1.71 Å, and lies on a site of Ga, which in the perfect crystal has 4 neighbours at a mean 1.84 Å.", "nearest_atoms_Å": ["V 0.00 0.00 0.00", "O -0.48 0.00 -1.62", "O -1.27 0.00 1.14", "O 0.89 -1.44 0.26", "O 0.89 1.44 0.27"]}, "Bader_charges_and_volumes_in_HSE06": "V +2.35 e and 7.1 Å³; the perfect host's Ga +2.01 e and 7.7 Å³; the perfect host's O -1.34 e and 12.4 Å³", "elastic_dipole_eV": {"HSE06": [2.7, 2.7, 1.6, 0.0, 1.8, 0.0], "r²SCAN": [1.9, 2.3, 1.7, 0.0, 1.3, 0.0]}, "relaxation_volume_Å3": {"HSE06": 2.2, "DD-r²SCAN": 2.0, "r²SCAN": 1.8}, "relaxation_volume_with_the_Fermi_level_at_the_conduction_band_Å3": {"HSE06": 17.0, "DD-r²SCAN": 16.4, "r²SCAN": 16.2}, "slopes_of_the_formation_energy": {"meV_per_%_of_biaxial_strain": {"(0 0 1)": {"HSE06": -47, "DD-r²SCAN": -49, "r²SCAN": -35}}, "meV_per_%_of_strain_under_uniaxial_stress": {"[1 0 0]": {"HSE06": -20, "DD-r²SCAN": -20, "r²SCAN": -12}}}}, {"charge": 1, "net_spin_μB": 1, "structure_in_HSE06": {"point_group_within_0.04_Å": "m", "in_words": "One V has 6 O at 1.87 to 2.07 Å, and lies on a site of Ga, which in the perfect crystal has 6 neighbours at a mean 2.00 Å. The largest moments, in μB, are 0.95 on V.", "nearest_atoms_Å": ["V 0.00 0.00 0.00", "O -1.85 0.00 -0.27", "O 0.30 1.46 -1.13", "O 0.30 -1.46 -1.13", "O 1.84 0.00 0.64", "O -0.16 -1.51 1.41", "O -0.16 1.51 1.41"]}, "Bader_charges_and_volumes_in_HSE06": "V +2.31 e and 6.8 Å³", "elastic_dipole_eV": {"HSE06": [-2.0, -0.3, -0.3, 0.0, -0.6, 0.0], "DD-r²SCAN": [-1.7, 0.1, -0.1, 0.0, -0.5, 0.0], "r²SCAN": [-1.8, 0.0, 0.1, 0.0, -0.7, 0.0]}, "relaxation_volume_Å3": {"HSE06": -1.0, "DD-r²SCAN": -0.6, "r²SCAN": -0.7}, "relaxation_volume_with_the_Fermi_level_at_the_conduction_band_Å3": {"HSE06": 6.5, "DD-r²SCAN": 6.5, "r²SCAN": 6.5}, "slopes_of_the_formation_energy": {"meV_per_%_of_biaxial_strain": {"(0 0 1)": {"HSE06": 22, "DD-r²SCAN": 16, "r²SCAN": 19}}, "meV_per_%_of_strain_under_uniaxial_stress": {"[1 0 0]": {"HSE06": 20, "DD-r²SCAN": 19, "r²SCAN": 21}}}}, {"charge": 0, "net_spin_μB": 2, "structure_in_HSE06": {"point_group_within_0.04_Å": "m", "in_words": "One V has 6 O at 1.95 to 2.09 Å, and lies on a site of Ga, which in the perfect crystal has 6 neighbours at a mean 2.00 Å. The largest moments, in μB, are 1.80 on V.", "nearest_atoms_Å": ["V 0.00 0.00 0.00", "O -1.92 0.00 -0.35", "O 0.36 1.54 -1.20", "O 0.36 -1.54 -1.20", "O 1.92 0.00 0.68", "O -0.14 -1.55 1.39", "O -0.14 1.55 1.39"]}, "Bader_charges_and_volumes_in_HSE06": "V +2.01 e and 7.8 Å³", "elastic_dipole_eV": {"HSE06": [1.4, 2.2, 1.8, 0.0, 0.2, 0.0], "DD-r²SCAN": [2.0, 2.4, 0.0, 0.2, 0.0], "r²SCAN": [1.5, 2.4, 1.9, 0.0, 0.2, 0.0]}, "relaxation_volume_Å3": {"HSE06": 1.5, "DD-r²SCAN": 1.9, "r²SCAN": 1.7}, "slopes_of_the_formation_energy": {"meV_per_%_of_biaxial_strain": {"(0 0 1)": {"HSE06": -25, "DD-r²SCAN": -35, "r²SCAN": -28}}, "meV_per_%_of_strain_under_uniaxial_stress": {"[1 0 0]": {"HSE06": -3, "DD-r²SCAN": -5, "r²SCAN": -2}}}}], "levels": [{"transition": "(+2/+1)", "notes": ["These charges' lowest forms are different centres, on unlike sites. So this level and its shifts hold only if the defect can move from one to the other."], "above_the_valence_band_eV": {"HSE06": 1.81, "DD-r²SCAN": 2.11, "r²SCAN": 1.35}, "growth_of_its_distance_from_the_valence_band_meV_per_GPa": {"HSE06": -20, "DD-r²SCAN": -17, "r²SCAN": -16}, "growth_of_its_distance_from_the_conduction_band_meV_per_GPa": {"HSE06": 66, "DD-r²SCAN": 61, "r²SCAN": 61}}, {"transition": "(+1/0)", "above_the_valence_band_eV": {"HSE06": 2.35, "DD-r²SCAN": 2.77, "r²SCAN": 1.88}, "growth_of_its_distance_from_the_valence_band_meV_per_GPa": {"HSE06": 16, "DD-r²SCAN": 16, "r²SCAN": 15}, "growth_of_its_distance_from_the_conduction_band_meV_per_GPa": {"HSE06": 31, "DD-r²SCAN": 29, "r²SCAN": 30}}], "agreement_of_the_methods": "Each of the defect's volumes and slopes has 3 methods. Of the 14 that aren't close to zero, they agree on every sign, and their range is a median 19% of the largest size. They agree on the order of the charges' volumes. With r²SCAN in VASP at 600 eV, on the same lattice, elastic constants and k-points, the relaxation volume of the charge 0 is 1.4 Å³ against 1.7, which differs by 3% of the host's volume per atom. Its dipole's components change by up to 0.3 eV and its principal values by 0.4, of at most 2.4.", "series_in_HSE06": {"hydrostatic_pressure": {"volume_change_%": [-1.5, 0.0, 1.5], "pressure_GPa": [2.8, 0.0, -2.63], "band_gap_eV": [4.316, 4.19, 4.065], "charge_+2": {"change_in_formation_energy_meV": [38, 0, -43], "the_same_at_the_conduction_band_meV": [289, 0, -293], "mean_distance_from_V_to_its_4_nearest_O_Å": [1.701, 1.703, 1.706]}, "charge_+1": {"change_in_formation_energy_meV": [-16, 0, 16], "the_same_at_the_conduction_band_meV": [110, 0, -109], "mean_distance_from_V_to_its_6_nearest_O_Å": [1.942, 1.949, 1.957]}, "charge_0": {"change_in_formation_energy_meV": [26, 0, -26], "mean_distance_from_V_to_its_6_nearest_O_Å": [2.012, 2.021, 2.03]}, "(+2/+1)_between_different_centres_above_the_valence_band_eV": [1.759, 1.813, 1.871], "(+1/0)_above_the_valence_band_eV": [2.392, 2.35, 2.309]}, "biaxial_strain_on_(0 0 1)": {"strain_%": [-2.0, -1.0, 0.0, 1.0, 2.0], "stress_GPa": [-7.17, -3.62, 0.0, 3.62, 7.17], "volume_change_per_unit_strain": 1.39, "band_gap_eV": [4.386, 4.293, 4.19, 4.038, 3.861], "rise_of_the_valence_top_beyond_its_mean_slope_meV": [-2, -1, 0, 41, 98], "charge_+2": {"change_in_formation_energy_meV": [76, 43, 0, 29, 79], "the_same_at_the_conduction_band_meV": [468, 249, 0, -276, -579], "mean_distance_from_V_to_its_4_nearest_O_Å": [1.7, 1.701, 1.703, 1.705, 1.708]}, "charge_+1": {"change_in_formation_energy_meV": [-48, -23, 0, 62, 140], "the_same_at_the_conduction_band_meV": [147, 80, 0, -90, -189], "mean_distance_from_V_to_its_6_nearest_O_Å": [1.935, 1.942, 1.949, 1.957, 1.965]}, "charge_0": {"change_in_formation_energy_meV": [47, 25, 0, -26, -53], "mean_distance_from_V_to_its_6_nearest_O_Å": [2.004, 2.013, 2.021, 2.03, 2.039]}, "(+2/+1)_between_different_centres_above_the_valence_band_eV": [1.688, 1.746, 1.813, 1.846, 1.873], "(+1/0)_above_the_valence_band_eV": [2.446, 2.398, 2.35, 2.262, 2.157]}, "uniaxial_stress_along_[1 0 0]": {"strain_%": [-1.0, 0.0, 1.0], "stress_GPa": [-1.6, 0.0, 1.59], "volume_change_per_unit_strain": 0.39, "band_gap_eV": [4.221, 4.19, 4.157], "charge_+2": {"change_in_formation_energy_meV": [17, 0, -19], "the_same_at_the_conduction_band_meV": [79, 0, -86], "mean_distance_from_V_to_its_4_nearest_O_Å": [1.703, 1.703, 1.703]}, "charge_+1": {"change_in_formation_energy_meV": [-21, 0, 23], "the_same_at_the_conduction_band_meV": [10, 0, -10], "mean_distance_from_V_to_its_6_nearest_O_Å": [1.948, 1.949, 1.951]}, "charge_0": {"change_in_formation_energy_meV": [3, 0, -2], "mean_distance_from_V_to_its_6_nearest_O_Å": [2.02, 2.021, 2.023]}, "(+2/+1)_between_different_centres_above_the_valence_band_eV": [1.775, 1.813, 1.855], "(+1/0)_above_the_valence_band_eV": [2.374, 2.35, 2.325]}}, "run_times": ["HSE06 relaxation and search for lower states of the perfect supercell, in our DFT code (170 atoms): 29 s on one H200.", "HSE06 relaxation and search for lower states, in our DFT code, 3 runs (170 atoms): 33 to 54 s each on one H100.", "HSE06 relaxations and searches for lower states under strain of the perfect supercell, in our DFT code, 2 runs (170 atoms): 53 to 57 s each on one H200.", "HSE06 relaxations and searches for lower states under strain of the perfect supercell, in our DFT code (170 atoms): 91 s on one H100.", "HSE06 relaxations and searches for lower states under strain, in our DFT code, 3 runs (170 atoms): 234 to 368 s each on one H100.", "DD-r²SCAN relaxation and search for lower states of the perfect supercell, in our DFT code (170 atoms): 42 s on one H200.", "DD-r²SCAN relaxation and search for lower states, in our DFT code, 3 runs (170 atoms): 56 to 74 s each on one H100.", "r²SCAN relaxation and search for lower states of the perfect supercell, in our DFT code (170 atoms): 139 s on 8 vCPUs (AMD EPYC).", "r²SCAN relaxation and search for lower states, in our DFT code, 3 runs (170 atoms): 325 to 882 s each on 8 vCPUs (Intel Xeon)."]}